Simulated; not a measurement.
{"material": "Im-3m W(111) on P-3m1 MgAl₂C₂(0001)", "family": "metals on semiconductors and insulators", "design": {"substrate": "MgAl2C2", "film": "W", "fit": 1}, "method": "One abrupt interface between two stoichiometric slabs in vacuum, at 0 K, with the film strained to the substrate. Indices are on the axes of each space group's standard setting. Each crystal was relaxed beforehand in r²SCAN+rVV10 in VASP. The learned potential PET-MAD ranked its faces and endings, and with D3 chose the arrangement, and but for magnetic metals and some other magnets set the film's thinning and inner displacements and each slab's far face, which DFT holds as they are. r²SCAN+rVV10 in our DFT code (PAW, 480 eV, dipole correction) relaxed up to 6 Å on each side of the interface, and the same atoms of each slab alone, for up to three pairs of endings. The values are those of the pair with the highest work of separation less the cost of its two cuts, which is the potential's less what the bare slabs gain in DFT. Band edges are those of the unstrained bulk crystals in HSE06, plus any spin–orbit shift from r²SCAN in VASP, lined up by the atoms' potentials in each slab's middle, and followed to the interface along any field there.", "check_against_measurements": {"summary": "The barriers were compared with published measurements on 249 pairs, whatever face was measured and with a pair's two barriers related by its measured gap, and were 0.45 eV off for electrons and 0.53 for holes (root mean square), with the largest misses on wide gaps. Their differences between two substrates under one metal beat predicting none, though for electrons only narrowly without the gaps of over 5 eV, but those between two metals on one substrate didn't: they were 0.44 eV off against 0.38, though 70% of those measured at 0.2 eV or more had the right sign. The works were compared with those of 62 pairs, mostly from liquid drops on ceramics or glass and then raised by 28% (the median by which the solid metals' calculated surface energies exceed their liquids' measured surface tensions), and were 0.76 J/m² too high on average, most of all on nitrides, SiC and diamond, and their differences were worse than predicting none (1.04 against 0.54 J/m²). The dipole is unchecked. Where two metals' barriers were calculated to differ by 0.65 eV or more, the measured difference was typically a third of that, so a ranking of metals is the calculation's, and may not hold in real contacts. The 25 electron barriers that were calculated at 0.6 eV or less, with 1.5 eV or more for holes, were 0.5 eV too low on average. About a fifth of the library was added after this comparison: most of its magnets, ordered alloys and semimetals, every crystal of over 24 atoms, and those with Pr, Nd or a noble gas. Eleven electron barriers with those metals, seven of them Cr's, were then 0.77 eV off, or 0.43 without Cr on BN, which was 2.2 eV too low. Three more were stopped unfinished.", "properties": {"electron barrier": {"bar": "missed, with an error in a change of substrate of 0.63 eV, against a bar of 0.40 and 1.31 for predicting no change", "least_change_taken_as_resolved": "0.65 eV"}, "hole barrier": {"bar": "missed, with an error in a change of substrate of 0.80 eV, against a bar of 0.40 and 1.71 for predicting no change", "least_change_taken_as_resolved": "0.8 eV"}}, "failed": {"a barrier's change between two metals on one substrate": "an error of 0.44 eV, against a bar of 0.40 and 0.38 for predicting no change", "work of separation": "an error in a change of 1.04 J/m², against a bar of 0.45 and 0.54 for predicting no change"}}, "known_limit": "Against measurements of liquid metals on crystals with a gap, this method's works of separation did worse than predicting no change. They are those of ideal, clean faces, and can be many times the measured ones, above all on diamond, SiC and nitrides.", "warnings": ["Nothing tests how far the two crystals would react in time, or whether this interface could be grown. Other faces, endings or oxygen contents can give very different values."], "substrate": {"formula": "MgAl2C2", "space_group": "P-3m1", "lattice_lengths_A": [3.366, 3.366, 5.76], "face": "(0001)", "cells_in_the_ending": 1, "outer_planes_before_relaxing": "Al, C at 0.5 Å, Mg at 2.0 Å", "on_the_relaxed_bare_face": "each element's outermost atom lies at a depth of 0.0 Å for Al, 0.4 Å for C and 2.0 Å for Mg", "hse06_gap_eV": 2.53, "r2scan_rvv10_gap_without_spin_orbit_coupling_eV": 2.13, "spin_orbit_coupling_included": false, "bare_ionisation_energy_eV": 4.26, "bare_electron_affinity_eV": 1.74}, "film": {"formula": "W", "space_group": "Im-3m", "lattice_lengths_A": [3.159, 3.159, 3.159], "face": "(111)", "cells_in_the_ending": 1, "outer_planes_before_relaxing": "W, W at 0.9 Å, W at 1.8 Å, W at 2.7 Å", "note": "The lattice lengths are the unstrained crystal's, and the bare levels the strained film's.", "bare_work_function_eV": 4.26}, "fit": "4 cells of W(111) on 7 of MgAl₂C₂(0001), with [01-1] along [5-4-10], in 68.7 Å² and 192 atoms; the film is strained by −0.3% and −0.3% in the plane and +0.4% along its normal", "values": {"electron_barrier_eV": 0.95, "hole_barrier_eV": 1.57, "work_of_separation_J_per_m2": 2.69, "shortest_distance_across_A": 2.13, "interface_dipole_eV": 1.58}, "standard_errors": {}, "definitions": {"electron_barrier_eV": "The substrate's conduction edge less the Fermi level.", "hole_barrier_eV": "The Fermi level less the substrate's valence edge.", "work_of_separation_J_per_m2": "The energy to part the interface into two relaxed slabs, with the film still strained.", "shortest_distance_across_A": "The shortest distance between an atom of the substrate and one of the film.", "interface_dipole_eV": "How far joining raises the film's levels against the substrate's, from where a common vacuum level puts them."}, "search": ["the learned potential PET-MAD, with D3's dispersion, relaxed 32 placings, and has a work of separation of 2.88 J/m² for this one", "MgAl₂C₂ ends, before relaxing and in one cell of its face, in Al, C at 0.5 Å, Mg at 2.0 Å"], "other_endings": [], "bonding": "shortest distance across 2.13 Å (W–C, the film's atom first); contacts within 1.17 times their covalent radii and 0.7 Å of both atoms' shortest: W–C 10.2 per nm² at 2.13–2.70 Å, W–Al 27.7 per nm² at 2.48–3.26 Å", "structure": {"cell_A": [[-1.683, 8.746, 0.0], [-6.732, -5.83, 0.0], [0.0, 0.0, 48.0]], "symbols": "Al C Mg C Al Al C Mg C Al Al C Mg C Al Al C Mg C Al Al C Mg C Al Al C Mg C Al Al C Mg C Al Al C Mg C Al Al C Mg C Al Al C Mg C Al Al C Mg C Al Al C Mg C Al Al C Mg C Al Al C Mg C Al Al C Mg C Al Al C Mg C Al Al C Mg C Al Al C Mg C Al Al C Mg C Al Al C Mg C Al Al C Mg C Al Al C Mg C Al Al C Mg C Al Al C Mg C Al Al C Mg C Al Al C Mg C Al Al C Mg C Al Al C Mg C Al W W W W W W W W W W W W W W W W W W W W W W W W W W W W W W W W W W W W W W W W W W W W W W W W W W W W", "substrate_atoms": 140, "positions_from_the_learned_potential_A": [[-3.37, -1.94, 7.17], [-5.05, -0.97, 7.61], [-5.05, -2.91, 9.19], [-3.37, -1.94, 10.75], [-5.05, -0.97, 11.21], [-3.37, -1.94, 12.94], [-5.05, -0.97, 13.4], [-5.05, -2.92, 14.96], [-3.37, -1.94, 16.51], [-5.05, -0.97, 16.98], [-3.37, -1.94, 18.7], [-5.05, -0.97, 19.16], [-5.05, -2.92, 20.72], [-3.37, -1.94, 22.27], [-5.05, -0.97, 22.74], [-3.38, -1.93, 24.42], [-5.05, -0.97, 24.94], [-5.03, -2.86, 26.47], [-3.46, -2.17, 28.09], [-5.05, -0.97, 28.68], [-5.05, 0.98, 7.17], [-6.73, 1.95, 7.61], [-6.73, 0.0, 9.19], [-5.05, 0.97, 10.75], [-6.73, 1.94, 11.21], [-5.05, 0.97, 12.94], [-6.73, 1.94, 13.4], [-6.73, 0.0, 14.96], [-5.05, 0.97, 16.51], [-6.73, 1.94, 16.98], [-5.05, 0.97, 18.7], [-6.73, 1.94, 19.16], [-6.73, 0.0, 20.72], [-5.05, 0.97, 22.27], [-6.73, 1.94, 22.74], [-5.05, 0.95, 24.42], [-6.71, 1.93, 24.98], [-6.71, -0.05, 26.47], [-4.8, 1.0, 28.09], [-6.58, 1.71, 28.76], [-1.68, 0.98, 7.17], [-3.37, 1.95, 7.61], [-3.37, 0.0, 9.19], [-1.68, 0.97, 10.75], [-3.37, 1.94, 11.21], [-1.68, 0.97, 12.94], [-3.37, 1.94, 13.4], [-3.37, 0.0, 14.96], [-1.68, 0.97, 16.51], [-3.37, 1.94, 16.98], [-1.68, 0.97, 18.7], [-3.37, 1.94, 19.16], [-3.37, 0.0, 20.72], [-1.68, 0.97, 22.27], [-3.37, 1.94, 22.74], [-1.67, 0.96, 24.51], [-3.37, 1.91, 24.88], [-3.42, -0.0, 26.47], [-1.5, 0.97, 28.35], [-3.02, 2.24, 28.46], [-3.37, 3.89, 7.17], [-5.05, 4.86, 7.61], [-5.05, 2.92, 9.19], [-3.37, 3.89, 10.75], [-5.05, 4.86, 11.21], [-3.37, 3.89, 12.94], [-5.05, 4.86, 13.4], [-5.05, 2.92, 14.96], [-3.37, 3.89, 16.51], [-5.05, 4.86, 16.98], [-3.37, 3.89, 18.7], [-5.05, 4.86, 19.16], [-5.05, 2.92, 20.72], [-3.37, 3.89, 22.27], [-5.05, 4.86, 22.74], [-3.37, 3.89, 24.5], [-5.07, 4.88, 24.88], [-4.97, 2.71, 26.4], [-3.37, 3.88, 27.48], [-4.96, 4.41, 28.46], [-6.73, 3.89, 7.17], [-6.73, -3.88, 7.61], [-6.73, -5.83, 9.19], [-6.73, 3.89, 10.75], [-6.73, -3.89, 11.21], [-6.73, 3.89, 12.94], [-6.73, -3.89, 13.4], [0.0, 0.0, 14.96], [-6.73, 3.89, 16.51], [-6.73, -3.89, 16.98], [-6.73, 3.89, 18.7], [-6.73, -3.89, 19.16], [0.0, 0.0, 20.72], [-6.73, 3.89, 22.27], [-6.73, -3.89, 22.74], [-6.75, 3.88, 24.51], [-6.73, -3.86, 24.98], [-8.41, 2.91, 26.79], [-6.82, 3.73, 28.36], [-6.6, -3.65, 28.76], [-6.73, -1.94, 7.17], [-1.68, 4.86, 7.61], [-1.68, 2.92, 9.19], [-6.73, -1.94, 10.75], [-1.68, 4.86, 11.21], [-6.73, -1.94, 12.94], [-1.68, 4.86, 13.4], [-1.68, 2.92, 14.96], [-6.73, -1.94, 16.51], [-1.68, 4.86, 16.98], [-6.73, -1.94, 18.7], [-1.68, 4.86, 19.16], [-1.68, 2.92, 20.72], [-6.73, -1.94, 22.27], [-1.68, 4.86, 22.74], [-6.71, -1.93, 24.42], [-1.65, 4.87, 24.89], [-1.54, 3.09, 26.4], [-6.87, -1.75, 28.09], [-2.12, 5.0, 28.47], [-1.68, 6.81, 7.17], [-1.68, -0.97, 7.61], [-3.37, 5.83, 9.19], [-1.68, 6.8, 10.75], [-1.68, -0.97, 11.21], [-1.68, 6.8, 12.94], [-1.68, -0.97, 13.4], [-3.37, 5.83, 14.96], [-1.68, 6.8, 16.51], [-1.68, -0.97, 16.98], [-1.68, 6.8, 18.7], [-1.68, -0.97, 19.16], [-3.37, 5.83, 20.72], [-1.68, 6.8, 22.27], [-1.68, -0.97, 22.74], [-1.68, 6.82, 24.51], [-1.71, -0.98, 24.98], [-3.58, 5.86, 26.4], [-1.77, 6.95, 28.35], [-1.95, -0.99, 28.75], [-6.73, -5.82, 40.83], [-5.88, -3.4, 40.09], [-1.68, 1.95, 39.3], [-4.2, 1.46, 38.33], [-5.89, -3.4, 37.41], [-1.68, 1.95, 36.5], [-6.73, -5.83, 35.58], [-5.9, -3.42, 34.66], [-1.69, 1.94, 33.74], [-8.41, 2.92, 32.76], [-5.89, -3.43, 31.94], [-1.72, 1.9, 30.88], [-8.41, 2.91, 30.06], [-4.2, 1.46, 40.83], [-3.36, 3.89, 40.09], [-5.88, 3.4, 39.3], [-6.73, -5.83, 38.33], [-3.36, 3.89, 37.41], [-5.89, 3.4, 36.5], [-4.21, 1.46, 35.58], [-3.36, 3.89, 34.64], [-5.89, 3.41, 33.74], [-4.2, 1.5, 32.88], [-3.36, 3.89, 31.8], [-5.91, 3.46, 30.88], [-4.43, 1.28, 30.26], [-7.57, -1.45, 40.83], [-6.72, 0.98, 40.09], [-2.52, 6.32, 39.3], [-3.36, -2.91, 38.33], [-6.73, 0.98, 37.41], [-2.52, 6.32, 36.5], [-7.57, -1.45, 35.58], [-6.74, 0.99, 34.66], [-2.51, 6.31, 33.74], [-0.88, 4.35, 32.87], [-6.75, 0.98, 31.94], [-2.47, 6.31, 30.88], [-7.31, -1.57, 30.26], [-3.36, -2.91, 40.83], [-2.52, -0.48, 40.09], [-5.04, -0.97, 39.3], [-7.57, -1.45, 38.33], [-2.52, -0.48, 37.41], [-5.05, -0.97, 36.5], [-3.37, -2.91, 35.58], [-2.5, -0.48, 34.66], [-5.05, -0.97, 33.86], [-5.01, 5.81, 32.88], [-2.5, -0.47, 31.94], [-5.05, -0.97, 31.29], [-3.4, -2.63, 30.26]], "relaxed_positions_A": [[-3.37, -1.94, 7.17], [-5.05, -0.97, 7.61], [-5.05, -2.91, 9.19], [-3.37, -1.94, 10.75], [-5.05, -0.97, 11.21], [-3.37, -1.94, 12.94], [-5.05, -0.97, 13.4], [-5.05, -2.92, 14.96], [-3.37, -1.94, 16.51], [-5.05, -0.97, 16.98], [-3.37, -1.94, 18.7], [-5.05, -0.97, 19.16], [-5.05, -2.92, 20.72], [-3.37, -1.94, 22.27], [-5.05, -0.97, 22.74], [-3.39, -1.93, 24.44], [-5.05, -0.97, 24.96], [-4.99, -3.01, 26.52], [-3.43, -2.2, 28.23], [-5.02, -0.96, 28.73], [-5.05, 0.98, 7.17], [-6.73, 1.95, 7.61], [-6.73, 0.0, 9.19], [-5.05, 0.97, 10.75], [-6.73, 1.94, 11.21], [-5.05, 0.97, 12.94], [-6.73, 1.94, 13.4], [-6.73, 0.0, 14.96], [-5.05, 0.97, 16.51], [-6.73, 1.94, 16.98], [-5.05, 0.97, 18.7], [-6.73, 1.94, 19.16], [-6.73, 0.0, 20.72], [-5.05, 0.97, 22.27], [-6.73, 1.94, 22.74], [-5.05, 0.95, 24.43], [-6.71, 1.92, 24.94], [-6.7, -0.07, 26.5], [-4.77, 1.03, 28.18], [-6.54, 1.91, 28.69], [-1.68, 0.98, 7.17], [-3.37, 1.95, 7.61], [-3.37, 0.0, 9.19], [-1.68, 0.97, 10.75], [-3.37, 1.94, 11.21], [-1.68, 0.97, 12.94], [-3.37, 1.94, 13.4], [-3.37, 0.0, 14.96], [-1.68, 0.97, 16.51], [-3.37, 1.94, 16.98], [-1.68, 0.97, 18.7], [-3.37, 1.94, 19.16], [-3.37, 0.0, 20.72], [-1.68, 0.97, 22.27], [-3.37, 1.94, 22.74], [-1.68, 0.97, 24.5], [-3.37, 1.92, 24.89], [-3.42, 0.05, 26.5], [-1.49, 0.96, 28.46], [-2.98, 2.29, 28.56], [-3.37, 3.89, 7.17], [-5.05, 4.86, 7.61], [-5.05, 2.92, 9.19], [-3.37, 3.89, 10.75], [-5.05, 4.86, 11.21], [-3.37, 3.89, 12.94], [-5.05, 4.86, 13.4], [-5.05, 2.92, 14.96], [-3.37, 3.89, 16.51], [-5.05, 4.86, 16.98], [-3.37, 3.89, 18.7], [-5.05, 4.86, 19.16], [-5.05, 2.92, 20.72], [-3.37, 3.89, 22.27], [-5.05, 4.86, 22.74], [-3.36, 3.89, 24.48], [-5.07, 4.87, 24.89], [-4.99, 2.8, 26.4], [-3.36, 3.91, 27.55], [-5.02, 4.31, 28.57], [-6.73, 3.89, 7.17], [-6.73, -3.88, 7.61], [-6.73, -5.83, 9.19], [-6.73, 3.89, 10.75], [-6.73, -3.89, 11.21], [-6.73, 3.89, 12.94], [-6.73, -3.89, 13.4], [0.0, 0.0, 14.96], [-6.73, 3.89, 16.51], [-6.73, -3.89, 16.98], [-6.73, 3.89, 18.7], [-6.73, -3.89, 19.16], [0.0, 0.0, 20.72], [-6.73, 3.89, 22.27], [-6.73, -3.89, 22.74], [-6.76, 3.87, 24.5], [-6.74, -3.86, 24.94], [-8.46, 2.92, 26.73], [-6.84, 3.79, 27.93], [-6.59, -3.7, 28.71], [-6.73, -1.94, 7.17], [-1.68, 4.86, 7.61], [-1.68, 2.92, 9.19], [-6.73, -1.94, 10.75], [-1.68, 4.86, 11.21], [-6.73, -1.94, 12.94], [-1.68, 4.86, 13.4], [-1.68, 2.92, 14.96], [-6.73, -1.94, 16.51], [-1.68, 4.86, 16.98], [-6.73, -1.94, 18.7], [-1.68, 4.86, 19.16], [-1.68, 2.92, 20.72], [-6.73, -1.94, 22.27], [-1.68, 4.86, 22.74], [-6.71, -1.94, 24.43], [-1.65, 4.87, 24.89], [-1.59, 3.13, 26.41], [-6.88, -1.74, 28.2], [-2.17, 5.04, 28.59], [-1.68, 6.81, 7.17], [-1.68, -0.97, 7.61], [-3.37, 5.83, 9.19], [-1.68, 6.8, 10.75], [-1.68, -0.97, 11.21], [-1.68, 6.8, 12.94], [-1.68, -0.97, 13.4], [-3.37, 5.83, 14.96], [-1.68, 6.8, 16.51], [-1.68, -0.97, 16.98], [-1.68, 6.8, 18.7], [-1.68, -0.97, 19.16], [-3.37, 5.83, 20.72], [-1.68, 6.8, 22.27], [-1.68, -0.97, 22.74], [-1.68, 6.81, 24.51], [-1.7, -0.98, 25.0], [-3.6, 5.82, 26.43], [-1.72, 7.0, 28.56], [-1.89, -0.97, 28.84], [-6.66, -5.82, 40.93], [-5.82, -3.39, 40.19], [-1.61, 1.95, 39.4], [-4.14, 1.47, 38.43], [-5.82, -3.39, 37.51], [-1.61, 1.95, 36.6], [-6.66, -5.82, 35.68], [-5.83, -3.41, 34.75], [-1.61, 1.95, 33.83], [-8.36, 2.92, 32.88], [-5.82, -3.42, 32.01], [-1.65, 1.92, 30.98], [-8.34, 2.94, 30.17], [-4.13, 1.47, 40.93], [-3.29, 3.9, 40.19], [-5.82, 3.41, 39.4], [-6.66, -5.82, 38.43], [-3.3, 3.9, 37.51], [-5.82, 3.41, 36.6], [-4.14, 1.47, 35.68], [-3.3, 3.89, 34.74], [-5.83, 3.41, 33.83], [-4.13, 1.48, 32.97], [-3.3, 3.89, 31.96], [-5.82, 3.43, 31.1], [-4.43, 1.31, 30.32], [-7.5, -1.44, 40.93], [-6.66, 0.98, 40.19], [-2.45, 6.33, 39.4], [-3.29, -2.9, 38.43], [-6.66, 0.98, 37.51], [-2.46, 6.33, 36.6], [-7.51, -1.45, 35.68], [-6.67, 0.99, 34.75], [-2.46, 6.32, 33.85], [-0.8, 4.36, 32.96], [-6.69, 0.96, 32.04], [-2.4, 6.32, 30.99], [-7.27, -1.56, 30.29], [-3.29, -2.9, 40.93], [-2.45, -0.47, 40.19], [-4.98, -0.96, 39.4], [-7.5, -1.45, 38.43], [-2.45, -0.47, 37.51], [-4.98, -0.96, 36.6], [-3.3, -2.9, 35.68], [-2.44, -0.47, 34.75], [-4.99, -0.97, 33.95], [-4.95, 5.84, 32.97], [-2.44, -0.49, 32.03], [-4.99, -0.97, 31.35], [-3.36, -2.66, 30.3]], "largest_force_eV_per_A": 0.053}, "run_times": ["structure search with the learned potential PET-MAD and D3 (192 atoms): 367 s on 16 vCPUs (AMD EPYC).", "r²SCAN+rVV10 potentials and edges of a bulk crystal in our DFT code (5 atoms): 4 s on 16 vCPUs (AMD EPYC).", "HSE06 band edges of a bulk crystal in our DFT code (5 atoms): 6 s on 16 vCPUs (AMD EPYC).", "r²SCAN+rVV10 relaxation of a slab in our DFT code, 3 runs (52 to 192 atoms): 54 to 438 s each on 16 vCPUs (AMD EPYC).", "r²SCAN+rVV10 single point of a slab in our DFT code, 3 runs (52 to 192 atoms): 44 to 312 s each on 16 vCPUs (AMD EPYC, Intel Xeon)."]}